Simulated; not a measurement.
{"formula": "FrReBr6", "space_group": "C2/c", "property": "plasma frequency and Fermi velocity", "method": {"name": "r²SCAN+rVV10", "program": "The DFT code and BoltzTraP2 26.3.1", "known_error": "In our tests on 28 metals, its plasma frequencies missed the measured ones by 13% in the median and were mostly too high, most of all in the magnets Fe and FeSn, at 1.7 and 2.6 times the measured."}, "notes": ["BoltzTraP2 interpolated the bands from 324 irreducible k-points. The sums over the Fermi surface are at 300 K, without spin–orbit coupling. The plasma frequency is Drude's, unscreened. All electrons are taken to have one mean free path λ, which isn't calculated. Correlations that make electrons heavier are left out.", "These are the figures of the magnetic order that is given, and can change much with that order.", "The remaining notes are on the crystal's structure and ground state.", "Nearly all the compounds of Fr from which the hull is built are copies of like elements' compounds, so a missing competing phase is likelier than usual.", "Without a U, r²SCAN+rVV10 can turn an insulating oxide or halide with moments into a metal.", "The magnetic orders were compared without spin–orbit coupling, which is strong on Re, and can change which is lowest.", "r²SCAN+rVV10 can give a metal moments that are too large, or that the real one lacks, and can choose the wrong order."], "structure": {"cell": {"a": 12.437, "b": 6.487, "c": 12.871, "beta": 101.55}, "sites": [["Fr", "4e", 0, 0.1013, 0.25], ["Re", "4c", 0.25, 0.25, 0], ["Br", "8f", 0.0755, 0.3939, 0.898], ["Br", "8f", 0.1518, 0.0648, 0.5379], ["Br", "8f", 0.2127, 0.4186, 0.1629]], "relaxed_in": "r²SCAN+rVV10", "starting_structure": "a guess, made by putting other elements into another crystal's structure, with its cell estimated from like compounds, by learned potentials and a fit to DFT's volumes"}, "values": {"plasma_frequency_eV": 0.81, "rms_fermi_velocity_1e5_m_per_s": 1.24, "resistivity_times_mean_free_path_1e-16_ohm_m2": 99.4, "lowest_plasma_frequency_eV": 0.44, "highest_plasma_frequency_eV": 1.01, "resistivity_times_mean_free_path_along_best_axis_1e-16_ohm_m2": 63.8, "resistivity_times_mean_free_path_along_worst_axis_1e-16_ohm_m2": 298, "spin_polarisation_of_current_percent": 100}, "ground_state": {"method": "r²SCAN+rVV10", "program": "dft", "energy_above_hull_meV_per_atom": 13, "magnetic_order": "ferromagnetic"}, "notes_on_the_results": {"notes": ["The plasma frequency is 1.01 eV at 2° from a, 0.89 along b and 0.44 at 2° from the normal to the ab plane, with a root mean square of 0.81.", "The resistivity times λ is 63.8 × 10⁻¹⁶ Ω m² along a, 89.7 along b and 298 normal to the ab plane, with a harmonic mean of 99.4.", "The mean plasma frequency is 0.81 eV for the majority spin and 0.00 eV for the minority spin, which add in squares. In these sums the two spins have 0.52 and 0.00 states per eV and atom. With one relaxation time, the current's spin polarisation is 100%, in favour of the majority spin."]}, "run_times": {"this_property": ["r²SCAN+rVV10 single point with band energies, 5 runs (16 atoms, 192 k-points, spin-polarised): from 98 s (bands at 44 k-points) to 5.3 min (bands at 320 k-points) on 16 vCPUs (Intel Xeon), summing to 15 min.", "BoltzTraP2, band interpolation and Boltzmann transport, 3 runs (16 atoms, 6 bands): from 2 s (44 irreducible k-points) to 2 s (324 irreducible k-points) on 4 vCPUs (AMD EPYC), summing to 6 s.", "Together these used 4.1 vCPU-hours."]}}